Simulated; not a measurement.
{"formula": "K4HfS4", "space_group": "P-1", "property": "orbital make-up of the electronic states", "method": {"name": "r²SCAN+rVV10, with Löwdin's projections of the states", "program": "our DFT code", "known_error": "In our tests on 61 crystals, our DFT code and VASP agreed within 0.05 eV on a centre and 1 point on a share nine times in ten, but another choice of orbitals often changes a share by 10 to 60% of itself, and typically moves a centre by 0.1 eV, or by 0.3 for an early metal's d and 0.7 for a metal's p."}, "notes": ["Our DFT code projects the states on free atoms' orbitals, made orthogonal by Löwdin's method, and our own script averages over energy, so counts and shares are approximate.", "A shell's centre is the mean energy of the middle 80% of its filled states, over all its element's atoms, and its marks are the means around their 10% and 90% points. Its count includes its share of the bonds, so a formally empty shell has one too.", "Energies are from the valence-band top, and states are counted down to −17 eV. A shell may have gaps between its marks, so its centre is a mean and needn't be a level. Weight in a distant band can pull a mark far out, and the centre too.", "The shares of the highest filled and the lowest empty state are means over any states that are degenerate with them. Those within 0.3 eV can differ, since a flatter band nearby can outweigh that state.", "These states are calculated without spin–orbit coupling, which would split Hf 5d.", "The remaining notes are on the crystal's structure and ground state.", "The gap in r²SCAN+rVV10 is typically 20 to 30% too narrow, by our tests."], "caution": "Some of these results are doubtful; see the notes after them.", "values": {"filled_shells": {"K 3p": {"electrons_per_atom": 6.0, "centre_eV": -12.71, "lower_mark_eV": -12.9, "upper_mark_eV": -12.6}, "Hf 5d": {"electrons_per_atom": 2.7, "centre_eV": null, "lower_mark_eV": null, "upper_mark_eV": -1.0}, "S 3p": {"electrons_per_atom": 5.0, "centre_eV": -0.96, "lower_mark_eV": -1.9, "upper_mark_eV": -0.1}}, "shares_within_0.3_eV_of_the_valence_band_top_percent": {"S 3p": 97, "the rest": 3}, "shares_within_0.3_eV_of_the_conduction_band_bottom_percent": {"Hf 5d": 11, "S 3p": 2, "the rest": 87}, "shares_of_the_highest_filled_state_percent": {"S 3p": 98, "the rest": 2}, "shares_of_the_lowest_empty_state_percent": {"Hf 5d": 1, "S 3p": 1, "the rest": 98}}, "structure": {"cell": {"a": 7.538, "b": 7.901, "c": 10.595, "alpha": 74.2, "beta": 82.62, "gamma": 68.95}, "sites": [["K", "2i", 0.2114, 0.0074, 0.0612], ["K", "2i", 0.2153, 0.7201, 0.443], ["K", "2i", 0.2797, 0.5391, 0.8612], ["K", "2i", 0.2708, 0.0488, 0.652], ["Hf", "2i", 0.2397, 0.3457, 0.2548], ["S", "2i", 0.0453, 0.1531, 0.3196], ["S", "2i", 0.0458, 0.6664, 0.1707], ["S", "2i", 0.4226, 0.3153, 0.4306], ["S", "2i", 0.4715, 0.2209, 0.0987]], "relaxed_in": "r²SCAN+rVV10", "starting_structure": "a guess, made by putting other elements into another crystal's structure, and relaxing or resizing it with learned potentials"}, "ground_state": {"method": "r²SCAN+rVV10", "program": "our DFT code", "energy_above_hull_meV_per_atom": 0, "magnetic_order": "none"}, "notes_on_the_results": {"notes": ["Part of Hf 5d lies far down, among the s bands, which pull its lower mark down to −8.9 eV, and can pull its centre too, which comes out at −1.91 eV, so neither is given as a value.", "The highest energy at which K 3p holds most of the states is −12.52 eV, and the next band begins 1.20 eV above that.", "The rest of the states lies in shells that aren't named, such as most elements' outer s, or in no orbital, as between the atoms. At the conduction-band bottom it is so large that the named shells are a poor description. Most metals' empty p shells aren't projected on, so their neighbours' counts and shares take in part of that weight."]}, "run_times": {"this_property": ["Our DFT code, r²SCAN+rVV10 single point with density of states (18 atoms, 48 k-points, 384-point k-mesh for the density of states): 3.1 min on 16 vCPUs (Intel Xeon)."]}}